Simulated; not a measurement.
{"film": "amorphous In–Ga–Zn oxide (In:Ga:Zn = 1:1:4)", "defect": "an added O₂ molecule", "series": "O₂ molecules in amorphous In–Ga–Zn oxide (In:Ga:Zn = 1:1:4), from site to site", "method": "Plane-wave PAW DFT in our DFT code, at the one k-point (¼, ¼, ¼) and at the film's own fixed lattice. r²SCAN found the structures, with the middle of a smooth cutoff at 330 eV in the searches and then at 540 eV. HSE06, DD-PBE0 and HISS are single points at those structures, at 510 eV. DD-PBE0 has 1/ε∞ = 0.272 of exact exchange, by the film's calculated ε∞, and HISS is a double range-separated hybrid. An even number of electrons was relaxed without spin, and then tested for a lower magnetic state in r²SCAN, but not in the hybrids. \"HSE06, relaxed\" is no single point, but has each structure converged again in HSE06. At each charge DFT relaxed starting structures about the site. Where a first round of those gave a form of the wanted sort, with an even number of electrons, a learned potential proposed more. The lowest form of that sort was taken, which needn't be the lowest in the cell. Where hops were searched, it then settled, step by step, into any lower minimum that it reaches with its charge kept, either over less than 0.2 eV or, if that minimum is no hop away, by a way no higher than its lowest hop. The film wasn't annealed about it. The two added O stay bonded: as a molecule at 0, a superoxide at −1 and a peroxide at −2. Unlike other even forms, the molecule was relaxed with spin, as a triplet, and has to keep at least 1.4 of its spin of 2 on its own atoms. Two separate added O may lie lower, and so may the charge −4, as two oxide ions. The first starts lay within about 3.5 Å of the chosen O, and were followed wherever they relaxed to. No dispersion correction was added, which would lower a molecule's energy in the film. Its turning and rattling are treated as harmonic vibrations, which is crude in a wide void. A hop moves the defect by over 1.5 Å, or changes which anions are bonded to each other. It keeps its charge all the way, and in r²SCAN has a barrier back of at least 0.15 eV. Ways on which the charge leaves for a band weren't aimed at, and don't count. A hop may only cross the void that it's in, and leaving that can take several times as much, so the lowest doesn't show how mobile it is. It starts beside its cell's widest void, so the barriers to leaving that are probably higher than those between narrower places. Only the triplet's moves to other voids were aimed at, and at most sites only to those in which the molecule has at least 1.6 of its spin. That shuts out narrow voids, and any where it shares its spin with the film's O. A way counts if it keeps 1.4 at every minimum, though it may have less at a saddle. Splitting, or bonding to the film's O as a singlet, may be easier. A hop's barrier is r²SCAN's highest saddle over the start, with no zero-point energy or correction for images. Where it has several, those within 0.1 eV of that one were tested too, and some lower ones, as where its prefactor is large. Its rate adds the waiting time over any of them that lengthens the wait by a quarter or more in some method. An untested one may still be the slowest. A rate is along that one way, and counts no time in any minimum but the start. A hop's end may fall further. A single hop may be undone, so these aren't the activation energies of diffusion. Climbing-image nudged elastic bands (NEBs) ran towards the likeliest neighbouring minima. A saddle was sought at each hump, and any that converged was relaxed down both sides, until saddles, or NEBs with no hump, joined the two ends, or a few rounds had run. The lowest hops found are given, with each sort of end in turn. Rates are from harmonic transition-state theory with quantum modes and no thermal expansion, times Skodje and Truhlar's tunnelling factor for a parabolic barrier. A prefactor is one saddle's rate divided by exp(−barrier/kT), so it includes the zero-point energy, which the barrier leaves out. Every method's rate has r²SCAN's prefactor, in which any other mode within 15 cm⁻¹ of zero counts as 15. The modes are the whole cell's, at the lower cutoff. Structures and charges are r²SCAN's. A way that was still unjoined after a few rounds of NEBs was dropped, unless those put it under every joined hop, in which case more were run. In, Ga and Zn count as bonded to O, F or N within 2.65, 2.35 and 2.5 Å, and to Cl within 0.35 more. Two anions are bonded within 2.1 Å, or 2.3 with Cl. A metal's count of O leaves out an added O₂. Its bond to O is broken or made if it passes that length by 0.15 Å on both sides.", "film's_making": "The film is modelled by 6 cubic, periodic and stoichiometric cells of 156 atoms, with no surface and no hydrogen of their own. A learned potential cooled each from a melt, at 10 K/ps from 1,900 to 700 K, at no pressure. 2 more of this film's cells were dropped for beginning to crystallise. r²SCAN relaxed the cells to zero pressure, though a cube keeps a shear stress of about 1 GPa, and aged them: it put a vacancy (neutral, and +2) or a proton at each O, or a hydride beside each metal atom, relaxed, undid that and relaxed again, and kept any form that was over 0.04 eV lower with no O–O or metal–metal bond. A wider search can still find lower ones. A sputtered or ALD film isn't made so, and its structure may differ.", "known_errors": "At 14 sites of seven such defects in two compositions, r²SCAN's search was repeated with about twice the starts and paths. Two, of F and Cl in an O's place, found lower starts and hadn't ended. Of the others' 14 lowest barriers, eight stayed within 0.05 eV, and six fell, by 3 to 23%, so a lower hop is often missed. Converged again in cells four times as large, in r²SCAN at the lower cutoff, 13 barriers moved by 0.06 eV (root mean square; 4% of their mean), and one of them by about 20%. Another, which moves 26 atoms, didn't converge there. At the same structures, 94 r²SCAN barriers, none of them O₂'s, differed in VASP by 0.05 eV (root mean square; 4% of their mean), and the oxide ion's by 9%. Against the RPA at the same structures, 131 barriers of F, Cl, N₂ and the oxide ion differed by 8% in r²SCAN, 4% in HSE06, 5% in DD-PBE0 and 14% in HISS (root mean squares, over their mean of 1.3 eV). These defects' prefactors weren't tested, and nor was the harmonic approximation.", "lab_check": "We know of no measured barrier or rate that is surely this defect's, so these values are unchecked.", "cell": {"atoms": "In12 Ga12 Zn48 O84", "side_Å": 12.46, "film's_density_g/cm³": 5.7}, "site": "cell 3, site 151, an O that was chosen beside its cell's widest void", "charges": [{"charge": "0", "start": {"it_is": "a triplet O₂ molecule", "bonds": ["O–O at 1.219 Å"], "its_anions": [{"atom": "O", "its_metals_(and_how_many_O_each_has)": "Zn at 2.48 Å (4 O)", "Bader_charge_e": -0.06, "spin": 0.89}, {"atom": "O", "its_metals_(and_how_many_O_each_has)": "none", "Bader_charge_e": -0.11, "spin": 0.88}]}, "other_charges'_lowest_forms,_with_electrons_at_the_conduction_edge": {"−1": {"away_Å": 0.4, "over_this_start,_with_that_move_but_no_barrier_eV": {"r²SCAN": -0.34, "HSE06": -0.65, "DD-PBE0": -1.04, "HISS": -1.11, "HSE06, relaxed": -0.66}}, "−2": {"away_Å": 0.8, "over_this_start,_with_that_move_but_no_barrier_eV": {"r²SCAN": -0.51, "HSE06": -1.11, "DD-PBE0": -1.91, "HISS": -2.15, "HSE06, relaxed": -1.14}}}, "search": "12 relaxations at neighbouring places, 6 NEBs and 5 saddles, some of which may be the same", "hops": [{"hop": "O₂ moves to another place", "its_move_Å": 5.2, "saddles_on_the_way": 1, "film's_change": {"furthest_move": "O by 5.35 Å", "move_over_0.5_Å": "3 O and 1 Zn", "bonds_broken": "1 Zn–O", "bonds_made": "2 Zn–O"}, "saddle": {"its_unstable_mode_moves_most": "O", "bonds": ["O–O at 1.249 Å"], "its_anions": [{"atom": "O", "its_metals_(and_how_many_O_each_has)": "Zn at 2.39 Å (4 O), Zn at 2.44 Å (4 O)", "Bader_charge_e": -0.19, "spin": 0.74}, {"atom": "O", "its_metals_(and_how_many_O_each_has)": "Zn at 2.33 Å (4 O)", "Bader_charge_e": -0.11, "spin": 0.87}], "moving_O's_metals": "Zn at 2.39 Å (4 O), Zn at 2.44 Å (4 O)", "atoms_within_3.5_Å_of_the_moving_O_xyz": "O 0.00 0.00 0.00; O -0.55 -1.10 -0.21; Zn -1.94 0.41 -1.32; Zn 1.18 -1.06 1.85; O 1.88 0.73 1.67; O -0.40 0.08 -2.59; O -2.67 -0.16 0.36; Zn 2.26 -1.31 -0.84; O 1.29 -2.40 0.44; O -0.44 -0.65 2.89; O 2.70 0.44 -1.42; In -2.10 0.45 2.26; Zn 1.33 1.02 -2.76; Zn 0.05 -1.98 -2.55; O -0.52 3.28 -0.19; Zn 3.05 1.37 0.28", "imaginary_wavenumber_cm⁻¹": 47}, "end": {"it_is": "a triplet O₂ molecule", "bonds": ["O–O at 1.224 Å"], "its_anions": [{"atom": "O", "its_metals_(and_how_many_O_each_has)": "none", "Bader_charge_e": -0.07, "spin": 0.89}, {"atom": "O", "its_metals_(and_how_many_O_each_has)": "Zn at 2.31 Å (4 O)", "Bader_charge_e": -0.17, "spin": 0.78}]}, "end_over_the_start_eV": {"r²SCAN": 0.47, "HSE06": 0.61, "DD-PBE0": 0.62, "HISS": 0.69, "HSE06, relaxed": 0.59}, "barrier_eV": {"r²SCAN": 1.78, "HSE06": 1.92, "DD-PBE0": 1.92, "HISS": 1.97}, "barrier's_range_across_methods": {"eV": 0.19, "percent_of_their_mean": 10}, "zero-point_change_eV": 0.04, "rates": {"100 °C": {"prefactor_THz": 1.2, "log10_of_the_rate_per_second": {"r²SCAN": -12.0, "HSE06": -13.9, "DD-PBE0": -13.9, "HISS": -14.5}, "range_in_decades": 2.5}, "250 °C": {"prefactor_THz": 1.4, "log10_of_the_rate_per_second": {"r²SCAN": -5.0, "HSE06": -6.4, "DD-PBE0": -6.4, "HISS": -6.8}, "range_in_decades": 1.8}, "400 °C": {"prefactor_THz": 1.4, "log10_of_the_rate_per_second": {"r²SCAN": -1.2, "HSE06": -2.2, "DD-PBE0": -2.3, "HISS": -2.6}, "range_in_decades": 1.4}}, "notes": ["At the saddle, a run in relaxed HSE06 failed."]}], "notes": ["In r²SCAN, HSE06, DD-PBE0, HISS and relaxed HSE06, another charge's lowest form lies under the top of every hop that was found, so it may sooner change its charge in a film that has free electrons. Doing so in place may take more."]}], "note_on_the_runs": "A run of rough relaxations has up to four, with the time of all and the steps of the longest.", "run_times": ["rough r²SCAN relaxations of a search, in our DFT code, 3 runs (158 atoms): 1,346 to 3,626 s each on 8 vCPUs (Intel Xeon).", "rough r²SCAN bands, with their saddles and descents, in our DFT code, 6 runs (158 atoms): 587 to 13,403 s each on 8 vCPUs (AMD EPYC, Intel Xeon).", "r²SCAN saddle search and single point, in our DFT code (158 atoms): 428 s on 16 vCPUs (AMD EPYC).", "single points in HSE06, DD-PBE0, HISS, with the search for lower states, in our DFT code, 2 runs (158 atoms): 4,517 to 6,974 s each on 32 vCPUs (AMD EPYC).", "r²SCAN relaxation and single point, in our DFT code (158 atoms): 378 s on 16 vCPUs (AMD EPYC).", "HSE06 relaxation and single point, in our DFT code (158 atoms): 2,405 s on 32 vCPUs (Intel Xeon).", "the whole cell's rough r²SCAN force constants, by finite differences, in our DFT code (158 atoms): 258 s on one H100.", "the whole cell's rough r²SCAN force constants, by finite differences, in our DFT code (158 atoms): 14,123 s on 8 vCPUs (Intel Xeon)."]}